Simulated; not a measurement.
{"formula": "Ba2ScGaO5", "space_group": "Imma", "property": "effective masses", "method": {"name": "r²SCAN without spin–orbit coupling or phonons, as the bare bands' conductivity masses, averaged over each edge's carriers at 300 K", "program": "The DFT code and BoltzTraP2 26.3.1", "known_error": "In our tests against HSE06 with spin–orbit coupling, r²SCAN's mean masses were 8% off for the electrons of 12 semiconductors and 13% off for the holes of nine, which were mostly too light."}, "notes": ["A carrier's mass is the harmonic mean over directions.", "The distance to the next band is the least at one k-point, among the states within 0.1 eV of the edge.", "Values are capped at 50 mₑ. A heavier mass is only rough, and the interpolation's noise can make it far too light.", "The remaining notes are on the crystal's structure and ground state.", "The gap in r²SCAN is typically 20 to 30% too narrow, by our tests."], "structure": {"cell": {"a": 5.903, "b": 15.39, "c": 6.053}, "sites": [["Ba", "8h", 0, 0.1185, 0.5038], ["Sc", "4a", 0, 0, 0], ["Ga", "4e", 0, 0.25, 0.0629], ["O", "4c", 0.25, 0.25, 0.25], ["O", "8g", 0.25, 0.0099, 0.25], ["O", "8h", 0, 0.1426, 0.9369]], "relaxed_in": "r²SCAN", "starting_structure": "a guess, made by putting other elements into another crystal's structure, and relaxing or resizing it with learned potentials"}, "values": {"electron_mass_mₑ": 0.59, "electron_masses_by_direction_mₑ": {"along b": 0.37, "along c": 0.79, "along a": 0.92}, "electron_density_of_states_mass_mₑ": 0.62, "effective_density_of_conduction_states_at_300_K_per_cm3": 1.2e+19, "conduction_bottom_at": "Γ", "distance_to_the_next_conduction_band_eV": 0.76, "hole_mass_mₑ": 1.2, "hole_masses_by_direction_mₑ": {"along a": 0.59, "along c": 1.4, "along b": "over 50"}, "hole_density_of_states_mass_mₑ": 2.9, "effective_density_of_valence_states_at_300_K_per_cm3": 1.2e+20, "valence_top_at": "Γ", "distance_to_the_next_valence_band_eV": 0.0}, "ground_state": {"method": "r²SCAN", "program": "dft", "energy_above_hull_meV_per_atom": 11, "magnetic_order": "none"}, "notes_on_the_results": {"notes": ["Holes, whose edge lies at Γ: 0.59 mₑ along a, 1.41 along c and over 2500 along b, with a harmonic mean of 1.25. Their density-of-states mass, with all bands and valleys, is 2.91 mₑ. At the edge's own wavevector, the next band lies 0.07 eV lower. Among the states within 0.1 eV of the edge, that vertical distance falls to zero.", "The remaining notes are on the crystal's structure and ground state.", "The crystal lies 11 meV per atom above another structure of this formula, one from our own calculations in space group Cmcm."]}, "run_times": {"this_property": ["r²SCAN single point with band energies, 2 runs (18 atoms, 32 k-points): 9 s (bands at 1 k-point) and 16 s (bands at 40 k-points) on 4 vCPUs (AMD EPYC).", "r²SCAN single point with band energies, 5 runs (18 atoms, 32 k-points): from 11 s (bands at 108 k-points) to 30 s (bands at 320 k-points) on 16 vCPUs (AMD EPYC), summing to 99 s.", "BoltzTraP2, band interpolation and Boltzmann transport (18 atoms, 5 bands, 510 irreducible k-points): 16 s on 4 vCPUs (Intel Xeon).", "Together these used 29 vCPU-minutes."]}}